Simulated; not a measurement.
{"formula": "SrHg4F10", "space_group": "I4/m", "property": "orbital make-up of the electronic states", "method": {"name": "r²SCAN, with Löwdin's projections of the states", "program": "our DFT code", "known_error": "In our tests on 61 crystals, our DFT code and VASP agreed within 0.05 eV on a centre and 1 point on a share nine times in ten, but another choice of orbitals often changes a share by 10 to 60% of itself, and typically moves a centre by 0.1 eV, or by 0.3 for an early metal's d and 0.7 for a metal's p."}, "notes": ["Our DFT code projects the states on free atoms' orbitals, made orthogonal by Löwdin's method, and our own script averages over energy, so counts and shares are approximate.", "A shell's centre is the mean energy of the middle 80% of its filled states, over all its element's atoms, and its marks are the means around their 10% and 90% points. Its count includes its share of the bonds, so a formally empty shell has one too.", "What a shell has below the lowest energy that is counted, as in the 2s bands of N, O and F, is left out, so its count can be short.", "Energies are from the valence-band top, and states are counted down to −12 eV, or −17 for Hg 5d. A shell may have gaps between its marks, so its centre is a mean and needn't be a level. Weight in a distant band can pull a mark far out, and the centre too.", "The shares of the highest filled and the lowest empty state are means over any states that are degenerate with them. Those within 0.3 eV can differ, since a flatter band nearby can outweigh that state.", "The empty d shell of Sr is projected on for the shares, and not for the counts.", "The d shell of Sr is wide enough to take in part of the neighbours' states, so its weight in the filled states can be too high.", "These states are calculated without spin–orbit coupling, which would split Hg 5d.", "The remaining notes are on the crystal's structure and ground state.", "The gap of a halide in r²SCAN is typically 25 to 35% too narrow, by our tests.", "With spin–orbit coupling a gap in r²SCAN is usually too narrow, so it needn't be nearer the real one than the gap without."], "caution": "Some of these results are doubtful; see the notes after them.", "structure": {"cell": {"a": 8.848, "c": 5.599}, "sites": [["Sr", "2a", 0, 0, 0], ["Hg", "8h", 0.198, 0.4006, 0], ["F", "4d", 0, 0.5, 0.25], ["F", "16i", 0.1012, 0.2043, 0.2548]], "relaxed_in": "r²SCAN", "starting_structure": "a guess, made by putting other elements into another crystal's structure, and relaxing or resizing it with learned potentials"}, "values": {"filled_shells": {"Hg 5d": {"electrons_per_atom": 9.9, "centre_eV": -3.23, "lower_mark_eV": -4.5, "upper_mark_eV": -0.6}, "F 2p": {"electrons_per_atom": 5.7, "centre_eV": -1.91, "lower_mark_eV": -4.2, "upper_mark_eV": -0.2}}, "shares_within_0.3_eV_of_the_valence_band_top_percent": {"F 2p": 70, "Hg 5d": 30, "the rest": 1}, "shares_within_0.3_eV_of_the_conduction_band_bottom_percent": {"F 2p": 9, "the rest": 91}, "shares_of_the_highest_filled_state_percent": {"F 2p": 66, "Hg 5d": 33}, "shares_of_the_lowest_empty_state_percent": {"F 2p": 6, "the rest": 94}}, "ground_state": {"method": "r²SCAN", "program": "our DFT code", "energy_above_hull_meV_per_atom": 5, "magnetic_order": "none"}, "notes_on_the_results": {"notes": ["The rest of the states lies in shells that aren't named, such as most elements' outer s, or in no orbital, as between the atoms. At the conduction-band bottom it is so large that the named shells are a poor description. Most metals' empty p shells aren't projected on, so their neighbours' counts and shares take in part of that weight."]}, "run_times": {"this_property": ["Our DFT code, r²SCAN single point with density of states, 2 runs (15 atoms, 6×6×6 k-mesh, 12×12×12 k-mesh for the density of states): 31 to 47 s each on 16 vCPUs (Intel Xeon).", "Of these, the runs added for the analysis of the shells (methods run: r²SCAN) used 8.3 vCPU-minutes.", "Of these, the runs added for the analysis of the band edges (methods run: r²SCAN) used 13 vCPU-minutes.", "A calculation may also rest on runs that weren't added for it."]}}